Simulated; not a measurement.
{"series": "The 180° wall on (11-20), the armchair inversion boundary, in ZnO with about 17% of its Zn replaced, in arrangement 1", "what_changes": "the guests", "about": "These values are gathered from the members' own records, and the series may have further members that aren't given here. A pair of members is compared in the methods that have both. The methods disagree on it if two put it in opposite orders, each by more than any stated margin, and it's otherwise too close to tell if one is within that margin. Signs are counted likewise. A percentage is null where the mean size is within the margin. Agreement between methods doesn't show that they're right.", "quantities": [{"quantity": "the wall's energy, in mJ/m²", "methods_and_checks": ["Plane-wave PAW DFT at 0 K in the DFT code. The structures are r²SCAN+rVV10's, and the other methods are single points on those, scaled to their own lattices. No directly measured wall energy was found to check these against."], "members": [{"member": "Be", "r²SCAN+rVV10": 238.0, "r²SCAN": 217.0, "PBEsol": 212.0, "LDA": 244.0, "HSE06": 191.0}, {"member": "Ca", "r²SCAN+rVV10": 176.0, "r²SCAN": 163.0, "PBEsol": 157.0, "LDA": 180.0, "HSE06": 147.0}, {"member": "Cd", "r²SCAN+rVV10": 195.0, "r²SCAN": 176.0, "PBEsol": 170.0, "LDA": 197.0, "HSE06": 154.0}, {"member": "Mg", "r²SCAN+rVV10": 205.0, "r²SCAN": 187.0, "PBEsol": 181.0, "LDA": 208.0, "HSE06": 164.0}], "agreement": {"margin": 10.0, "all methods": {"on_each_member's_sign": {"agree": 4, "disagree": 0}, "on_each_pair's_order": {"agree": 4, "disagree": 0, "too_close_to_tell": 2}}, "r²SCAN against r²SCAN+rVV10": {"on_each_member's_sign": {"agree": 4, "disagree": 0}, "on_each_pair's_order": {"agree": 5, "disagree": 0, "too_close_to_tell": 1}, "mean_difference": -17.8, "mean_absolute_difference_as_percent_of_the_mean_size": 8.7, "mean_absolute_difference_in_changes_between_members_as_percent_of_their_mean_size": 12.8}, "PBEsol against r²SCAN+rVV10": {"on_each_member's_sign": {"agree": 4, "disagree": 0}, "on_each_pair's_order": {"agree": 5, "disagree": 0, "too_close_to_tell": 1}, "mean_difference": -23.5, "mean_absolute_difference_as_percent_of_the_mean_size": 11.5, "mean_absolute_difference_in_changes_between_members_as_percent_of_their_mean_size": 11.2}, "LDA against r²SCAN+rVV10": {"on_each_member's_sign": {"agree": 4, "disagree": 0}, "on_each_pair's_order": {"agree": 5, "disagree": 0, "too_close_to_tell": 1}, "mean_difference": 3.75, "mean_absolute_difference_as_percent_of_the_mean_size": 1.8, "mean_absolute_difference_in_changes_between_members_as_percent_of_their_mean_size": 6.6}, "HSE06 against r²SCAN+rVV10": {"on_each_member's_sign": {"agree": 4, "disagree": 0}, "on_each_pair's_order": {"agree": 4, "disagree": 0, "too_close_to_tell": 2}, "mean_difference": -39.5, "mean_absolute_difference_as_percent_of_the_mean_size": 19.4, "mean_absolute_difference_in_changes_between_members_as_percent_of_their_mean_size": 27.6}}}, {"quantity": "the mean barrier to one step of the wall, in mJ/m²", "methods_and_checks": ["Plane-wave PAW DFT at 0 K in the DFT code. The structures are r²SCAN+rVV10's, and the other methods are single points on those, scaled to their own lattices. These barriers are for a periodic cell, and none has been checked against a measurement. In AlN eight defects' effects on one changed by 100% of their mean size, on average, in a cell of twice the area. The wall was held flat, so that all the rows of atoms in one plane reverse together. A wall that moves row by row meets lower barriers."], "members": [{"member": "Be", "r²SCAN+rVV10": 153.0, "r²SCAN": 154.0, "PBEsol": 153.0, "LDA": 166.0, "HSE06": 160.0}, {"member": "Ca", "r²SCAN+rVV10": 111.0, "r²SCAN": 110.0, "PBEsol": 106.0, "LDA": 118.0, "HSE06": 110.0}, {"member": "Cd", "r²SCAN+rVV10": 133.0, "r²SCAN": 132.0, "PBEsol": 129.0, "LDA": 143.0, "HSE06": 133.0}, {"member": "Mg", "r²SCAN+rVV10": 126.0, "r²SCAN": 125.0, "PBEsol": 123.0, "LDA": 137.0, "HSE06": 125.0}], "agreement": {"margin": 10.0, "all methods": {"on_each_member's_sign": {"agree": 4, "disagree": 0}, "on_each_pair's_order": {"agree": 5, "disagree": 0, "too_close_to_tell": 1}}, "r²SCAN against r²SCAN+rVV10": {"on_each_member's_sign": {"agree": 4, "disagree": 0}, "on_each_pair's_order": {"agree": 5, "disagree": 0, "too_close_to_tell": 1}, "mean_difference": -0.5, "mean_absolute_difference_as_percent_of_the_mean_size": 0.8, "mean_absolute_difference_in_changes_between_members_as_percent_of_their_mean_size": 4.5}, "PBEsol against r²SCAN+rVV10": {"on_each_member's_sign": {"agree": 4, "disagree": 0}, "on_each_pair's_order": {"agree": 5, "disagree": 0, "too_close_to_tell": 1}, "mean_difference": -3.0, "mean_absolute_difference_as_percent_of_the_mean_size": 2.3, "mean_absolute_difference_in_changes_between_members_as_percent_of_their_mean_size": 12.0}, "LDA against r²SCAN+rVV10": {"on_each_member's_sign": {"agree": 4, "disagree": 0}, "on_each_pair's_order": {"agree": 5, "disagree": 0, "too_close_to_tell": 1}, "mean_difference": 10.2, "mean_absolute_difference_as_percent_of_the_mean_size": 7.8, "mean_absolute_difference_in_changes_between_members_as_percent_of_their_mean_size": 14.3}, "HSE06 against r²SCAN+rVV10": {"on_each_member's_sign": {"agree": 4, "disagree": 0}, "on_each_pair's_order": {"agree": 5, "disagree": 0, "too_close_to_tell": 1}, "mean_difference": 1.25, "mean_absolute_difference_as_percent_of_the_mean_size": 1.7, "mean_absolute_difference_in_changes_between_members_as_percent_of_their_mean_size": 18.8}}}]}